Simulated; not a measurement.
{"property": "how strain changes a point defect's energies", "host": "wurtzite GaN", "formula": "GaN", "defect": "Be on a site of Ga paired with Cd on a site of Ga", "symbol": "Be_Ga–Cd_Ga", "method": "Plane-wave PAW DFT, in a supercell of 300 sites with one k-point at Γ, Gaussian smearing of 0.01 eV and no symmetry, at 0 K and without vibrations, dispersion or spin–orbit coupling. Each charge starts from its own lowest site, structure and spin, which a search of many sites, rebonded shapes and random moves had found in r²SCAN and HSE06, without strain and with an older build. HSE06 relaxed the atoms to 0.005 eV/Å without strain, and to 0.01 at each strain of the series. DD-r²SCAN and r²SCAN each moved the atoms again, without strain. Each method has its own lattice and elastic constants, and its cutoff's middle is 510 eV in HSE06, 570 eV in DD-r²SCAN and 570 eV in r²SCAN. DD-r²SCAN is a dielectric-dependent global hybrid on r²SCAN, whose 18.4% of exact exchange is the inverse of r²SCAN's optical permittivity. G₀W₀ gives only the slope of the host's gap, on r²SCAN's orbitals and lattice and among 6×6×2 k-points, and warned that its gap or screening isn't converged. Each relaxed cell was searched for lower electronic states, with an open shell's net spin held. A strained one starts from the unstrained structure and magnetic order, so another form may come lower under strain. Dipoles come from the stress less the perfect supercell's, averaged over the defect's own symmetry. Charged formation energies have Kumagai and Oba's correction, with r²SCAN's static permittivity and its slope in the strain. Their dipoles take the band edge's own slope, in place of the program's estimated offset.", "known_error": "Against measurements, and as a share of their mean size, HSE06 missed the volumes of 12 dopants in Si, Ge, GaAs and diamond by 20% on average, the pressure shifts of 16 levels in Si, Ge, GaAs and InP by 19%, and the traceless dipoles of 6 defects in Si and diamond by 26%, with every clear sign right. Most of those levels' shifts are largely the band's own. No other host was checked, and so no oxide or nitride.", "definitions": "Strain and stress are positive in tension. The conventional cell's a lies along x and its b in the plane of x and y, and tensors are listed as xx, yy, zz, yz, xz and xy. The elastic dipole is minus the formation energy's slope in the strain, with the atoms' chemical potentials fixed. The relaxation volume is that energy's slope in the pressure, where 1 Å³ is 6.24 meV/GPa. It's the crystal's change of volume at a fixed number of sites. An atom's listed neighbours are only its nearest, and may leave out bonds that are over about a tenth longer. A charged defect's values depend on where its electrons go, and have the Fermi level tied to the valence band's top unless they name the conduction band. Where a strain splits either edge, dipoles and slopes take its mean, while the series takes the highest valence state and the lowest conduction one. Under biaxial strain the crystal is a film on the named plane with a free face, and under uniaxial stress a bar along the named direction with free sides, both by linear elasticity. Slopes are for the printed orientation under each equivalent plane or direction. The series takes at each sign the one that lowers the energy most, as if the defect could turn. Each charge is oriented and turned by itself, so the difference of two charges' printed slopes needn't be a level's. The values hold only for the printed form and its copies under the host's symmetry. Any form on an unlike site or along an unlike bond (basal instead of along c, or the reverse) wasn't strained, though it can lie close in energy and have slopes of the other sign.", "notes": ["At the charge -2: In the search this pair lay above its separated parts at every Fermi level, so it isn't bound, and would last only while they can't move.", "By the search it can also take the charge +1, at which it wasn't strained."], "host_crystal": {"space_group": "P6_3mc", "a_b_c_Å": {"HSE06": [3.185, 3.185, 5.178], "DD-r²SCAN": [3.171, 3.171, 5.157], "r²SCAN": [3.184, 3.184, 5.184]}, "volume_per_atom_Å3": {"HSE06": 11.37, "DD-r²SCAN": 11.23, "r²SCAN": 11.38}, "bulk_modulus_GPa": {"HSE06": 199, "DD-r²SCAN": 209, "r²SCAN": 196}, "elastic_constants_in_HSE06_GPa": {"C11": 368, "C12": 134, "C13": 96, "C33": 402, "C44": 101, "C66": 117}, "band_gap_eV": {"HSE06": 3.22, "DD-r²SCAN": 3.81, "r²SCAN": 2.37}, "gap_under_pressure_meV_per_GPa": {"HSE06": 38.6, "DD-r²SCAN": 37.6, "r²SCAN": 35.7, "G₀W₀": 46.2}, "dipole_to_add_per_unit_charge_for_the_conduction_band_in_HSE06_eV": [5.9, 5.9, 11.2, 0.0, 0.0, 0.0]}, "states": [{"charge": -1, "net_spin_μB": 1, "structure_in_HSE06": {"point_group_within_0.04_Å": "1", "in_words": "One Cd has 4 N at 2.14 to 2.29 Å, and lies on a site of Ga, which in the perfect crystal has 4 neighbours at a mean 1.95 Å. One Be has 4 N at 1.79 to 1.82 Å, and lies on a site of Ga, which in the perfect crystal has 4 neighbours at a mean 1.95 Å. The host's other largest moves are N by 0.36 Å. The largest moments, in μB, are 0.56 on N.", "nearest_atoms_Å": ["Cd 0.80 1.41 -0.01", "Be -0.80 -1.41 0.01", "N -1.03 0.22 -0.70", "N -0.81 -1.34 1.82", "N 0.69 -2.21 -0.62", "N -2.31 -2.21 -0.63", "N 2.54 0.39 -0.74", "N 0.77 1.41 2.14", "N 0.77 3.44 -0.73"]}, "Bader_charges_and_volumes_in_HSE06": "Cd +1.03 e and 15.3 Å³; Be +1.72 e and 1.7 Å³; the perfect host's Ga +1.69 e and 9.1 Å³; the perfect host's N -1.69 e and 13.7 Å³", "elastic_dipole_eV": {"HSE06": [-0.3, 1.1, 4.8, -0.3, -0.4, -1.4], "DD-r²SCAN": [0.2, 1.6, 5.3, -0.3, -0.5, -1.4], "r²SCAN": [-1.1, 0.4, 4.6, -0.1, -0.4, -1.5]}, "relaxation_volume_Å3": {"HSE06": 1.5, "DD-r²SCAN": 1.8, "r²SCAN": 1.1}, "relaxation_volume_with_the_Fermi_level_at_the_conduction_band_Å3": {"HSE06": -4.7, "DD-r²SCAN": -4.2, "r²SCAN": -4.6}, "slopes_of_the_formation_energy": {"meV_per_%_of_biaxial_strain": {"(0 0 1)": {"HSE06": 14, "DD-r²SCAN": 8, "r²SCAN": 28}}, "meV_per_%_of_strain_under_uniaxial_stress": {"[1 0 0]": {"HSE06": 14, "DD-r²SCAN": 12, "r²SCAN": 19}, "[1 1 0]": {"HSE06": 16, "DD-r²SCAN": 14, "r²SCAN": 21}, "[0 1 0]": {"HSE06": -15, "DD-r²SCAN": -17, "r²SCAN": -12}}}}, {"charge": -2, "net_spin_μB": 0, "structure_in_HSE06": {"point_group_within_0.1_Å": "1", "in_words": "One Cd has 4 N at 2.16 to 2.21 Å, and lies on a site of Ga, which in the perfect crystal has 4 neighbours at a mean 1.95 Å. One Be has 4 N at 1.72 to 1.87 Å, and lies on a site of Ga, which in the perfect crystal has 4 neighbours at a mean 1.95 Å. The host's other largest moves are N by 0.32 Å.", "nearest_atoms_Å": ["Cd 0.80 1.35 0.01", "Be -0.80 -1.35 -0.01", "N -0.94 0.24 -0.65", "N -2.27 -2.25 -0.58", "N -0.75 -1.34 1.86", "N 0.76 -2.21 -0.59", "N 2.63 0.39 -0.70", "N 0.85 1.41 2.20", "N 0.85 3.44 -0.69"]}, "Bader_charges_and_volumes_in_HSE06": "Cd +1.00 e and 15.2 Å³; Be +1.72 e and 1.7 Å³", "elastic_dipole_eV": {"HSE06": [1.2, 1.1, 6.1, 0.2, -0.1, 0.4], "DD-r²SCAN": [1.5, 1.5, 6.7, 0.2, -0.1, 0.5], "r²SCAN": [0.6, 0.6, 6.0, 0.2, -0.1, 0.5]}, "relaxation_volume_Å3": {"HSE06": 2.3, "DD-r²SCAN": 2.5, "r²SCAN": 2.0}, "relaxation_volume_with_the_Fermi_level_at_the_conduction_band_Å3": {"HSE06": -10.1, "DD-r²SCAN": -9.6, "r²SCAN": -9.5}, "slopes_of_the_formation_energy": {"meV_per_%_of_biaxial_strain": {"(0 0 1)": {"HSE06": 6, "DD-r²SCAN": 3, "r²SCAN": 16}}, "meV_per_%_of_strain_under_uniaxial_stress": {"[1 0 0]": {"HSE06": 2, "DD-r²SCAN": 1, "r²SCAN": 6}, "[1 1 0]": {"HSE06": -3, "DD-r²SCAN": -4, "r²SCAN": 0}, "[0 1 0]": {"HSE06": 7, "DD-r²SCAN": 6, "r²SCAN": 11}}}}], "levels": [{"transition": "(-1/-2)", "above_the_valence_band_eV": {"HSE06": 1.23, "DD-r²SCAN": 1.51, "r²SCAN": 0.86}, "growth_of_its_distance_from_the_valence_band_meV_per_GPa": {"HSE06": 5, "DD-r²SCAN": 4, "r²SCAN": 5}, "growth_of_its_distance_from_the_conduction_band_meV_per_GPa": {"HSE06": 34, "DD-r²SCAN": 34, "r²SCAN": 30}}], "agreement_of_the_methods": "Each of the defect's volumes and slopes has 3 methods. Of the 12 that aren't close to zero, they agree on every sign, and their range is a median 33% of the largest size. They agree on the order of the charges' volumes.", "series_in_HSE06": {"hydrostatic_pressure": {"volume_change_%": [-1.5, 0.0, 1.5], "pressure_GPa": [3.09, 0.0, -2.88], "band_gap_eV": [3.341, 3.225, 3.11], "charge_-1": {"change_in_formation_energy_meV": [25, 0, -31], "mean_distance_from_Cd_to_its_4_nearest_N_Å": [2.175, 2.187, 2.2], "mean_distance_from_Be_to_its_4_nearest_N_Å": [1.795, 1.809, 1.823]}, "charge_-2": {"change_in_formation_energy_meV": [39, 0, -45], "mean_distance_from_Cd_to_its_4_nearest_N_Å": [2.175, 2.186, 2.197], "mean_distance_from_Be_to_its_4_nearest_N_Å": [1.807, 1.821, 1.835]}, "(-1/-2)_above_the_valence_band_eV": [1.246, 1.232, 1.219]}, "biaxial_strain_on_(0 0 1)": {"strain_%": [-2.0, -1.0, 0.0, 1.0, 2.0], "stress_GPa": [-9.77, -4.71, 0.0, 4.37, 8.4], "volume_change_per_unit_strain": 1.52, "band_gap_eV": [3.321, 3.282, 3.225, 3.094, 2.944], "rise_of_the_valence_top_beyond_its_mean_slope_meV": [15, 4, 0, 62, 137], "charge_-1": {"change_in_formation_energy_meV": [-84, -28, 0, -57, -146], "mean_distance_from_Cd_to_its_4_nearest_N_Å": [2.16, 2.173, 2.187, 2.202, 2.217], "mean_distance_from_Be_to_its_4_nearest_N_Å": [1.784, 1.796, 1.809, 1.822, 1.835]}, "charge_-2": {"change_in_formation_energy_meV": [-70, -21, 0, -124, -286], "mean_distance_from_Cd_to_its_4_nearest_N_Å": [2.162, 2.173, 2.186, 2.198, 2.212], "mean_distance_from_Be_to_its_4_nearest_N_Å": [1.796, 1.808, 1.821, 1.835, 1.85]}, "(-1/-2)_above_the_valence_band_eV": [1.246, 1.24, 1.232, 1.166, 1.093]}, "uniaxial_stress_along_[1 0 0]_unless_another_is_named": {"strain_%": [-1.0, 0.0, 1.0], "stress_GPa": [-3.15, 0.0, 3.02], "volume_change_per_unit_strain": 0.52, "band_gap_eV": [3.206, 3.225, 3.166], "rise_of_the_valence_top_beyond_its_mean_slope_meV": [39, 0, 36], "charge_-1": {"direction": ["[1 1 0]", null, "[0 1 0]"], "change_in_formation_energy_meV": [-61, 0, -53], "mean_distance_from_Cd_to_its_4_nearest_N_Å": [2.182, 2.187, 2.191], "mean_distance_from_Be_to_its_4_nearest_N_Å": [1.806, 1.809, 1.814]}, "charge_-2": {"direction": ["[0 1 0]", null, "[1 1 0]"], "change_in_formation_energy_meV": [-88, 0, -76], "mean_distance_from_Cd_to_its_4_nearest_N_Å": [2.182, 2.186, 2.19], "mean_distance_from_Be_to_its_4_nearest_N_Å": [1.816, 1.821, 1.824]}, "(-1/-2)_above_the_valence_band_eV": [1.205, 1.232, 1.21]}}, "run_times": ["HSE06 relaxation and search for lower states of the perfect supercell, in the DFT code (300 atoms): 44 s on one H100.", "HSE06 relaxation and search for lower states, in the DFT code, 2 runs (300 atoms): 49 to 53 s each on one H100.", "HSE06 relaxations and searches for lower states under strain of the perfect supercell, in the DFT code, 4 runs (300 atoms): 83 to 145 s each on one H200.", "HSE06 relaxations and searches for lower states under strain, in the DFT code, 2 runs (300 atoms): 337 to 357 s each on one H100.", "DD-r²SCAN relaxation and search for lower states of the perfect supercell, in the DFT code (300 atoms): 58 s on one H200.", "DD-r²SCAN relaxation and search for lower states, in the DFT code, 2 runs (300 atoms): 82 to 93 s each on one H100.", "r²SCAN relaxation and search for lower states of the perfect supercell, in the DFT code (300 atoms): 103 s on 32 vCPUs (AMD EPYC).", "r²SCAN relaxation and search for lower states, in the DFT code, 2 runs (300 atoms): 155 to 367 s each on 32 vCPUs (AMD EPYC 9755, Intel Xeon 6975P-C)."]}